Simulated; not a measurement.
{"formula": "Na2GdIO6", "space_group": "P2_1/c", "property": "band gap", "method": {"name": "HSE06, without phonons or spin–orbit coupling, but for the values that name the coupling", "program": "dft", "known_error": "In our tests on crystals other than halides to which it gave 4 to 6 eV, HSE06 missed 14 measured band gaps by 0.4 eV on average, nearly always too narrow, and 28 edges of absorption by as much, either way."}, "notes": ["That is with the moments along c, and is only an estimate, since a magnet's band edges may be other states in the two methods.", "Coordinates of k are in the reciprocal axes of the conventional cell.", "The remaining notes are on the crystal's structure and ground state.", "r²SCAN can choose the wrong magnetic order, or give one to a crystal that really has none."], "caution": "The crystal's structure or ground state is in some doubt; see the notes after the results.", "structure": {"cell": {"a": 5.602, "b": 5.728, "c": 9.764, "beta": 124.84}, "sites": [["Na", "4e", 0.2578, 0.0396, 0.7486], ["Gd", "2a", 0, 0, 0], ["I", "2d", 0.5, 0, 0.5], ["O", "4e", 0.1829, 0.0329, 0.276], ["O", "4e", 0.2731, 0.6818, 0.0446], ["O", "4e", 0.3787, 0.2295, 0.0532]], "relaxed_in": "r²SCAN", "starting_structure": "a guess, made by putting other elements into another crystal's structure, and relaxing or resizing it with learned potentials"}, "values": {"band_gap_eV": 4.57, "gap_type": "indirect", "valence_top_at": "zone-boundary point k = (0, 0.5, 0.5)", "conduction_bottom_at": "Γ", "least_direct_gap_eV": 4.66, "least_direct_gap_at": "Γ", "band_gap_with_spin_orbit_eV": 4.56}, "ground_state": {"method": "r²SCAN", "program": "dft", "energy_above_hull_meV_per_atom": 0, "band_gap_eV": 3.36, "band_gap_with_spin_orbit_eV": 3.35, "magnetic_order": "antiferromagnetic", "kind_of_order_is_decided_in_this_method": false}, "notes_on_the_results": {"notes": ["The gap with spin–orbit coupling is HSE06's, less the 0.01 eV that the coupling takes from the gap in r²SCAN on this structure.", "The remaining notes are on the crystal's structure and ground state.", "The magnetic order is undecided, since the lowest states are too close to rank with confidence.", "The gap depends on the order: in r²SCAN and on the same k-points, another state, with a net moment of 7.0 μB per formula unit, has a gap that is 0.16 eV narrower."]}, "run_times": {"this_property": ["HSE06 single point with band energies (20 atoms, 24 k-points, bands at 6 k-points, spin-polarised): 58 s on 16 vCPUs (Intel Xeon)."]}}